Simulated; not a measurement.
{"series": "Mn clusters on bare cubic TaN(100), distorted", "what_changes": "the number of atoms", "about": "These values are gathered from the members' own records, and the series may have further members that aren't given here. A pair of members is compared in the methods that have both. The methods disagree on it if two put it in opposite orders, each by more than any stated margin, and it's otherwise too close to tell if one is within that margin. Signs are counted likewise. A percentage is null where the mean size is within the margin. Agreement between methods doesn't show that they're right.", "quantities": [{"quantity": "binding of the last atom, against a lone adatom, in eV", "methods_and_checks": ["Slab DFT in our DFT code, on the lowest flat and heaped clusters that a search with learned potentials and DFT found. Each semilocal method relaxed those, and any hybrid's or VASP's values are single points. A positive binding is a gain. One that breaks or much stretches a bond of the slab counts as reacted, and is used only where no other was found, or where most clusters react. A cluster is heaped if an atom sits on top of others, or stands over 1.2 Å above one and clearly further from the slab, so an upright one counts. Any other is called flat, and can be tilted, puckered or even three-dimensional. Either may be a saddle. This method missed our own marks against measurements. In r²SCAN+rVV10, dimers' binding on metals had a median error of 47% (0.09 eV; always guessing the measured median gives 34%), too strong in 6 of 14, with the right sign in 10 of 11 changes over 0.1 eV. Lone atoms' binding, nearly all on metals, had a median error of 26% (0.53 eV; always guessing the measured median gives 15%), too strong in 21 of 26, with the right sign in 48 of 62 changes over 0.1 eV. Whether the flat cluster of six is the lower gave the observed wetting in 50 of 59 pairs, and wrongly said 'wets' in 9 and 'does not wet' in 0, while guessing that metals alone are wetted gets 50. No nitride, silica or passivated face was among these. The search can miss a form's lowest cluster, and the slab, its mesh or a sheet's cell can be too small. A search of twice the effort from another seed, on 25 random pairs whose surface mostly stays intact, ended over 0.1 eV lower for 8 of 129 structures and as much higher for 1 (by at most 1.2 eV, or 11% of that one's binding against free atoms). It found 6 forms that the first hadn't, and missed 3. With a denser mesh (and a metal one layer thicker) or a wider sheet, the binding per atom of 12 clusters of four against free atoms moved by at most 0.09 eV (2%). Heaped less flat moved by at most 0.11 eV (10% of its mean size), but for one case whose new search missed the lowest heap, by 2.0 eV."], "members": [{"member": "2 atoms", "note": "A reacted structure lies 0.5 eV lower in PBEsol. In r²SCAN+rVV10 its lone adatom is another, from a wider search. Its own record lists doubts.", "PBEsol": 0.92, "r²SCAN+rVV10": 0.77, "RPBE": 0.76}, {"member": "3 atoms", "note": "A reacted structure lies 0.6 eV lower in PBEsol. In r²SCAN+rVV10 its lone adatom is another, from a wider search. Its own record lists doubts.", "PBEsol": 0.76, "r²SCAN+rVV10": 0.82, "RPBE": 0.72}, {"member": "4 atoms", "note": "A reacted structure lies 0.6 eV lower in PBEsol. In r²SCAN+rVV10 its lone adatom is another, from a wider search. Its own record lists doubts.", "PBEsol": 1.19, "r²SCAN+rVV10": 0.55, "RPBE": 0.77}, {"member": "5 atoms", "note": "In r²SCAN+rVV10 its lone adatom is another, from a wider search. Its own record lists doubts.", "PBEsol": 1.51, "r²SCAN+rVV10": 0.92, "RPBE": 1.35}, {"member": "6 atoms", "note": "In r²SCAN+rVV10 its lone adatom is another, from a wider search. Its own record lists doubts.", "PBEsol": 0.82, "r²SCAN+rVV10": 1.1, "RPBE": 0.81}], "agreement": {"margin": 0.05, "all methods": {"on_each_member's_sign": {"agree": 5, "disagree": 0}, "on_each_pair's_order": {"agree": 4, "disagree": 5, "too_close_to_tell": 1}}, "r²SCAN+rVV10 against PBEsol": {"on_each_member's_sign": {"agree": 5, "disagree": 0}, "on_each_pair's_order": {"agree": 4, "disagree": 5, "too_close_to_tell": 1}, "mean_difference": -0.208, "mean_absolute_difference_as_percent_of_the_mean_size": 33.1, "mean_absolute_difference_in_changes_between_members_as_percent_of_their_mean_size": 133.2}, "RPBE against PBEsol": {"on_each_member's_sign": {"agree": 5, "disagree": 0}, "on_each_pair's_order": {"agree": 5, "disagree": 0, "too_close_to_tell": 5}, "mean_difference": -0.158, "mean_absolute_difference_as_percent_of_the_mean_size": 15.2, "mean_absolute_difference_in_changes_between_members_as_percent_of_their_mean_size": 50.3}}}, {"quantity": "heaped less flat, for the whole cluster (positive if flat is lower), in eV", "methods_and_checks": ["Slab DFT in our DFT code, on the lowest flat and heaped clusters that a search with learned potentials and DFT found. Each semilocal method relaxed those, and any hybrid's or VASP's values are single points. A positive binding is a gain. One that breaks or much stretches a bond of the slab counts as reacted, and is used only where no other was found, or where most clusters react. A cluster is heaped if an atom sits on top of others, or stands over 1.2 Å above one and clearly further from the slab, so an upright one counts. Any other is called flat, and can be tilted, puckered or even three-dimensional. Either may be a saddle. This method missed our own marks against measurements. In r²SCAN+rVV10, dimers' binding on metals had a median error of 47% (0.09 eV; always guessing the measured median gives 34%), too strong in 6 of 14, with the right sign in 10 of 11 changes over 0.1 eV. Lone atoms' binding, nearly all on metals, had a median error of 26% (0.53 eV; always guessing the measured median gives 15%), too strong in 21 of 26, with the right sign in 48 of 62 changes over 0.1 eV. Whether the flat cluster of six is the lower gave the observed wetting in 50 of 59 pairs, and wrongly said 'wets' in 9 and 'does not wet' in 0, while guessing that metals alone are wetted gets 50. No nitride, silica or passivated face was among these. The search can miss a form's lowest cluster, and the slab, its mesh or a sheet's cell can be too small. A search of twice the effort from another seed, on 25 random pairs whose surface mostly stays intact, ended over 0.1 eV lower for 8 of 129 structures and as much higher for 1 (by at most 1.2 eV, or 11% of that one's binding against free atoms). It found 6 forms that the first hadn't, and missed 3. With a denser mesh (and a metal one layer thicker) or a wider sheet, the binding per atom of 12 clusters of four against free atoms moved by at most 0.09 eV (2%). Heaped less flat moved by at most 0.11 eV (10% of its mean size), but for one case whose new search missed the lowest heap, by 2.0 eV."], "members": [{"member": "4 atoms", "note": "A reacted structure lies 0.6 eV lower in PBEsol. In r²SCAN+rVV10 its lone adatom is another, from a wider search. Its own record lists doubts.", "PBEsol": 0.65, "r²SCAN+rVV10": 0.98, "RPBE": 0.34}, {"member": "5 atoms", "note": "In r²SCAN+rVV10 its lone adatom is another, from a wider search. Its own record lists doubts.", "PBEsol": -0.65, "r²SCAN+rVV10": -0.22, "RPBE": -0.41}, {"member": "6 atoms", "note": "In r²SCAN+rVV10 its lone adatom is another, from a wider search. Its own record lists doubts.", "PBEsol": -0.35, "r²SCAN+rVV10": 0.58, "RPBE": -0.33}], "agreement": {"margin": 0.05, "all methods": {"on_each_member's_sign": {"agree": 2, "disagree": 1}, "on_each_pair's_order": {"agree": 3, "disagree": 0}}, "r²SCAN+rVV10 against PBEsol": {"on_each_member's_sign": {"agree": 2, "disagree": 1}, "on_each_pair's_order": {"agree": 3, "disagree": 0}, "mean_difference": 0.563, "mean_absolute_difference_as_percent_of_the_mean_size": 102.4, "mean_absolute_difference_in_changes_between_members_as_percent_of_their_mean_size": 46.2}, "RPBE against PBEsol": {"on_each_member's_sign": {"agree": 3, "disagree": 0}, "on_each_pair's_order": {"agree": 3, "disagree": 0}, "mean_difference": -0.0167, "mean_absolute_difference_as_percent_of_the_mean_size": 34.5, "mean_absolute_difference_in_changes_between_members_as_percent_of_their_mean_size": 42.3}}}]}